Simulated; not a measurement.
{"formula": "Cm4BCl5", "space_group": "C2/m", "property": "magnetic ground state among collinear orders", "method": {"name": "r²SCAN+rVV10", "program": "dft", "known_error": "On compounds of Ce, Yb and the actinides in our tests, it told rightly whether a magnet has a net moment or is an antiferromagnet in 29 of 41, and gave moments to 30 of 43 that have no magnetic order."}, "notes": ["The moments are spins alone, and a site's is that within a sphere whose radius is about 0.4 of its atom's shortest bond.", "A label such as Cm1 counts that element's sites, in the structure's order.", "The values with spin–orbit coupling rest on a further run, with no atom moved and the spins started along c. All the others leave it out.", "Nearly all the compounds of Cm from which the hull is built are copies of like elements' compounds, so a missing competing phase is likelier than usual.", "Without a U, r²SCAN+rVV10 can turn an insulating oxide or halide with moments into a metal."], "caution": "Some of these results are doubtful; see the notes after them.", "structure": {"cell": {"a": 17.339, "b": 3.884, "c": 7.907, "beta": 105.2}, "sites": [["Cm", "4i", 0.1508, 0, 0.0853], ["Cm", "4i", 0.5017, 0, 0.2216], ["B", "2a", 0, 0, 0], ["Cl", "2c", 0, 0, 0.5], ["Cl", "4i", 0.3294, 0, 0.1666], ["Cl", "4i", 0.3286, 0, 0.6515]], "relaxed_in": "r²SCAN+rVV10", "starting_structure": "a guess, made by putting other elements into another crystal's structure, with its cell estimated from like compounds, by learned potentials and a fit to DFT's volumes"}, "values": {"magnetic_order": "antiferromagnetic", "kind_of_order_is_decided_in_this_method": true, "net_moment_μB_per_formula_unit": 0.0, "site_moments_μB": {"Cm1": [6.66, -6.66], "Cm2": [6.69, -6.69], "B": [0.27, -0.27]}, "with_spin_orbit": {"sizes_of_spin_moments_μB": {"Cm": 6.5, "B": 0.27}}, "without_it_on_the_same_k_points": {"sizes_of_spin_moments_μB": {"Cm": 6.68, "B": 0.26}}, "list_of_orders": [{"order": "the ground state's order (spins opposed in none of the Cm2–Cm2 pairs at 3.48 Å, all at 4.45 Å, all of the Cm1–Cm1 pairs at 4.58 Å, all of the Cm2–Cm2 pairs at 5.91 Å and all of the Cm1–Cm2 pairs at 5.95 Å)", "energy_meV_per_magnetic_atom": -14.8}, {"order": "spins opposed in none of the Cm2–Cm2 pairs at 3.48 Å, none at 4.45 Å, all of the Cm1–Cm1 pairs at 4.58 Å, none of the Cm2–Cm2 pairs at 5.91 Å and all of the Cm1–Cm2 pairs at 5.95 Å", "energy_meV_per_magnetic_atom": -9.6}, {"order": "spins opposed in none of the Cm2–Cm2 pairs at 3.48 Å, all at 4.45 Å, none of the Cm1–Cm1 pairs at 4.58 Å, all of the Cm2–Cm2 pairs at 5.91 Å and none of the Cm1–Cm2 pairs at 5.95 Å", "energy_meV_per_magnetic_atom": -4.3}, {"order": "parallel spins", "energy_meV_per_magnetic_atom": 0}]}, "ground_state": {"method": "r²SCAN+rVV10", "program": "dft", "energy_above_hull_meV_per_atom": 16}, "notes_on_the_results": {"notes": ["By their coarse meshes of k-points, the list's energies can be several meV off.", "Spins are parallel out to 3.88 Å, and opposed in all of the Cm2–Cm2 pairs at 4.42 Å and in all of the Cm1–Cm1 pairs at 4.46 Å. The pairs that Cl bridges at over 140° are Cm–Cl–Cm at 5.89 Å (176 to 180°), all opposed.", "This is the lowest state found from 26 collinear starts. The list's distances and energies, per Cm, are from rougher runs with fewer k-points, on the structure relaxed from parallel spins. With the two compared states relaxed and with the full k-points, this state lies 18.4 meV per Cm below parallel spins. The list leaves out further states, from +14.0 up.", "Spin–orbit coupling takes the ground state's density of states at the Fermi level from 0.11 to 0.08 per eV per atom.", "r²SCAN+rVV10 can choose the wrong magnetic order in a metal."]}}